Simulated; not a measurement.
{"property": "local vibrational modes of a defect", "host": "monoclinic HfO₂", "formula": "HfO2", "defect": "Si on a site of Hf paired with an interstitial N", "symbol": "Si_Hf–N_i", "charge": "+2", "space_group_of_the_host": "P2_1/c", "series": ["Local modes of an interstitial N paired with another defect, in monoclinic HfO₂", "Local modes of Si_Hf–N_i in monoclinic HfO₂, by charge", "Local modes of Si_Hf–N_i(+2) across hosts"], "method": "Every value is calculated by DFT, and not measured, in the plane-wave PAW program VASP 6.6.1, and is in the meta-GGA r²SCAN unless it's under another method's name. The cell has 96 sites, on the lattice of r²SCAN in our DFT code, with one mean-value k-point, a cutoff of 500 eV and the PAW files Hf_sv_GW, N_GW_new, O_GW_new and Si. Its charge has a uniform background, and its forces no correction for that. Each run began with a rough one in PBEsol, from neutral atoms, whose mismatch in charge can set off a BRMIX warning there. The form and spin that it starts from were the lowest at this charge in HSE06, in a search of many sites, shapes and spins in our DFT code, on an earlier build, in which this charge is stable for some Fermi levels. That leaves out states whose carrier spreads into the host's bands. Such a search misses a lower form in about 4% of cases. r²SCAN relaxed that start, and moved each light atom (N#2 and Si#1) by ±0.02 Å along three axes. The other force constants began as the perfect supercell's in r²SCAN, with guessed springs for new bonds. Those that a local mode needs were then calculated, by further moves along it, until at least 95% of it lay along calculated moves. That analysis is by our own code. To compare methods, the screened hybrid HSE06 and the GGAs PBEsol and RPBE were each set to relax the defect in that cell, and to move it there along the highest of those modes, up to three (only the highest of a degenerate set), allowing for a small change in their shape. All keep that one lattice. Each method's own would change its values. There is no dispersion term, spin–orbit coupling, temperature or zero-point expansion of the lattice.", "lab_check": "For modes of heavier atoms, r²SCAN passed a check against 45 measured lines in semiconductors, with none in an oxide. It found no mode for one. Its harmonic values of the rest were 2.0% off on average and 9% at worst, and its changes between defects in one host were 8% off, with the right sign in 269 of the 270 that were over 3%. HSE06 was about 2% off, and PBEsol and RPBE 3 to 4% too low. Over both H and heavier atoms, 45 isotope shifts were 4.6% off. Most of the measured lines were read in abstracts, reviews and tables, and no mode in a gap of the host's bands was among them.", "known_error": "In 95 defects in oxides, nitrides and other crystals with wide gaps, a cell of about twice this size changed local modes by 0.5% on average and 2.6% at most, but for one that relaxed otherwise. A 2×2×2 k-mesh changed those of about 120 defects by 0.2% on average and 3% at most. Harder PAW files at 950 eV changed 115 defects' modes by 0.5% on average and 7% at most. Moving every atom changed three defects' by at most 0.2%. A mode near a band's edge can count as local in one cell and not in another, and one can be missed if it's weakly localised, above all in a gap, or if it lies mostly on a displaced neighbour. Under 1,000 cm⁻¹ HSE06's values, which come from its forces, are now and then rough. ", "definitions": "A local mode here lies outside the perfect crystal's phonon bands (over 1% above their top, or in a gap and 2.5% clear of them), and has at least 30% of its kinetic energy on the light atoms and their neighbours. The defect's other atoms may have modes of their own, which are given apart, and only where they were calculated and lie over 2% above the bands. The point group is that of the atoms within about 3 Å of the defect, to 0.05 Å. Modes that it makes degenerate are given as one, at their mean, since the cell's shape and its k-points can split them, and can lower the point group too. Wavenumbers are harmonic unless they're called anharmonic, and are for each element's commonest isotope. Whether a mode shows in infrared absorption or Raman scattering isn't calculated. A light atom's force constants and own wavenumbers are with every other atom held, along its three principal axes, and aren't lines of a spectrum. Its quartiles are those of the wavenumbers among which its kinetic energy along that axis is shared once all atoms move. Inside the host's bands these are rough, since they rest mostly on the perfect crystal's force constants, and are no sharp lines. A small v is a vacancy.", "structure_in_r²SCAN": {"shape": "One Si lies 0.78 Å from a 7-fold site of Hf, with 4 O at 1.64 to 1.87 Å and 1 N at 1.77 Å. One N lies between the sites, with 2 O at 1.31 to 1.32 Å and 1 Si at 1.77 Å. Those two atoms are 1.77 Å apart.", "point_group": "C1", "atoms_Å": {"Si#1": "0.000 0.000 0.000", "N#2": "0.460 1.649 -0.446", "O#3": "1.557 2.097 0.106", "O#4": "-0.274 2.421 -1.234", "O#5": "1.154 -0.904 -0.726", "O#6": "-1.420 -0.406 0.802", "O#7": "0.783 0.039 1.551", "O#8": "-0.960 -0.176 -1.598"}, "largest_force_left_eV/Å": 0.009}, "electrons_in_r²SCAN": {"net_spin_μB": 1, "moments_in_the_atoms'_spheres_μB": {"N#2": 0.48, "O#3": 0.16, "O#4": 0.1}, "least_gap_within_one_spin_at_the_k_point_eV": 2.65, "energies_of_other_net_spins_above_it_unrelaxed_eV": {"3 μB": 4.84}}, "top_of_the_host's_phonon_bands_in_r²SCAN": "820 cm⁻¹, from the force constants of a perfect cell of 144 sites. Those lack the long-range field of the longest longitudinal optical waves, which may lie higher, or in a gap. Without that field a gap among the optical bands can also close, and a mode in it then isn't listed.", "local_modes": [{"r²SCAN_wavenumber_cm⁻¹": 1324, "degeneracy": 1, "lies": "61% above the host's phonon bands", "shares_of_its_kinetic_energy": {"N#2": 0.64, "O#3": 0.21, "O#4": 0.12, "Si#1": 0.03}, "moves_for_a_longest_of_1": {"Si#1": "-0.04 -0.15 0.04", "N#2": "0.37 0.92 -0.13", "O#3": "-0.42 -0.31 -0.12", "O#4": "0.12 -0.32 0.21"}, "changes_of_bonds_with_those_moves": {"N#2–O#3": -1.08, "N#2–O#4": -0.78, "Si#1–N#2": 1.14, "Si#1–O#6": -0.12}, "isotopes_in_r²SCAN": [{"change": "¹⁵N in place of ¹⁴N at N#2", "wavenumber_cm⁻¹": 1296, "shift_cm⁻¹": -28.2}, {"change": "³⁰Si in place of ²⁸Si at Si#1", "wavenumber_cm⁻¹": 1322, "shift_cm⁻¹": -1.4}], "by_method_cm⁻¹": {"r²SCAN": 1324, "HSE06": 1378, "PBEsol": 1295, "RPBE": 1292}, "methods'_range_as_%_of_their_mean": 6.5}, {"r²SCAN_wavenumber_cm⁻¹": 1150, "degeneracy": 1, "lies": "40% above the host's phonon bands", "motion": "N#2 moves to and fro between O#3 and O#4, lengthening one distance as it shortens the other: an asymmetric stretch.", "shares_of_its_kinetic_energy": {"N#2": 0.65, "O#4": 0.17, "O#3": 0.15}, "moves_for_a_longest_of_1": {"Si#1": "0.04 0.04 0.00", "N#2": "0.75 -0.26 0.61", "O#3": "-0.38 -0.16 -0.19", "O#4": "-0.23 0.30 -0.29"}, "changes_of_bonds_with_those_moves": {"N#2–O#3": -1.25, "N#2–O#4": 1.41, "Si#1–N#2": -0.25}, "isotopes_in_r²SCAN": [{"change": "¹⁵N in place of ¹⁴N at N#2", "wavenumber_cm⁻¹": 1125, "shift_cm⁻¹": -25.1}], "by_method_cm⁻¹": {"r²SCAN": 1150, "HSE06": 1242, "PBEsol": 1158, "RPBE": 1135}, "methods'_range_as_%_of_their_mean": 9.1}, {"r²SCAN_wavenumber_cm⁻¹": 963, "degeneracy": 1, "lies": "17% above the host's phonon bands", "motion": "It mainly stretches O#5–Si#1.", "shares_of_its_kinetic_energy": {"O#5": 0.64, "Si#1": 0.27, "O#6": 0.02}, "moves_for_a_longest_of_1": {"Si#1": "-0.39 0.19 0.24", "O#5": "0.74 -0.57 -0.35", "O#6": "0.17 0.03 -0.09", "O#7": "0.03 0.01 0.05", "O#8": "-0.07 0.02 -0.09"}, "changes_of_bonds_with_those_moves": {"Si#1–O#5": 1.48, "Si#1–O#6": -0.59, "Si#1–O#8": 0.13}, "isotopes_in_r²SCAN": [{"change": "³⁰Si in place of ²⁸Si at Si#1", "wavenumber_cm⁻¹": 954, "shift_cm⁻¹": -8.5}, {"change": "¹⁸O in place of ¹⁶O at O#5", "wavenumber_cm⁻¹": 929, "shift_cm⁻¹": -33.2}], "by_method_cm⁻¹": {"r²SCAN": 963, "HSE06": 972, "PBEsol": 935, "RPBE": 940}, "methods'_range_as_%_of_their_mean": 4.0}, {"r²SCAN_wavenumber_cm⁻¹": 829, "degeneracy": 1, "lies": "1% above the host's phonon bands, but so near them that the longest longitudinal optical waves, which the cell lacks, may reach it", "motion": "It mainly stretches O#6–Si#1.", "shares_of_its_kinetic_energy": {"O#6": 0.31, "Si#1": 0.23, "O#5": 0.06, "O#7": 0.04, "O#4": 0.04, "O#3": 0.03}, "moves_for_a_longest_of_1": {"Si#1": "0.39 0.42 -0.29", "N#2": "-0.06 -0.09 0.03", "O#3": "-0.28 -0.09 -0.14", "O#4": "0.23 -0.17 0.22", "O#5": "0.29 -0.30 -0.15", "O#6": "-0.87 -0.34 0.36", "O#7": "0.20 -0.01 0.32", "O#8": "-0.14 -0.08 -0.11"}, "changes_of_bonds_with_those_moves": {"N#2–O#3": -0.26, "N#2–O#4": -0.32, "Si#1–N#2": -0.67, "Si#1–O#5": 0.27, "Si#1–O#6": 1.56, "Si#1–O#7": 0.45, "Si#1–O#8": 0.17}, "isotopes_in_r²SCAN": [{"change": "³⁰Si in place of ²⁸Si at Si#1", "no_value": "It then mixes with other modes, or no longer counts as local."}, {"change": "¹⁸O in place of ¹⁶O at O#6", "no_value": "It then mixes with other modes, or no longer counts as local."}]}], "light_atoms_in_r²SCAN": [{"atom": "N#2", "neighbours_Å": {"O#3": 1.307, "O#4": 1.325, "Si#1": 1.769}, "principal_axes": [{"axis": "-0.30 -0.94 0.19", "force_constant_eV/Å²": 63.8, "own_wavenumber_cm⁻¹": 1113, "quartiles_cm⁻¹": [710, 1320, 1320]}, {"axis": "0.80 -0.14 0.59", "force_constant_eV/Å²": 47.6, "own_wavenumber_cm⁻¹": 961, "quartiles_cm⁻¹": [470, 1150, 1150]}, {"axis": "-0.52 0.32 0.79", "force_constant_eV/Å²": 5.73, "own_wavenumber_cm⁻¹": 334, "quartiles_cm⁻¹": [280, 310, 380]}]}, {"atom": "Si#1", "neighbours_Å": {"O#5": 1.637, "O#6": 1.681, "O#7": 1.738, "N#2": 1.769, "O#8": 1.872}, "principal_axes": [{"axis": "0.82 0.19 -0.54", "force_constant_eV/Å²": 47.5, "own_wavenumber_cm⁻¹": 680, "quartiles_cm⁻¹": [390, 610, 830]}, {"axis": "-0.17 0.98 0.09", "force_constant_eV/Å²": 39.1, "own_wavenumber_cm⁻¹": 616, "quartiles_cm⁻¹": [380, 550, 720]}, {"axis": "0.54 0.02 0.84", "force_constant_eV/Å²": 22.5, "own_wavenumber_cm⁻¹": 468, "quartiles_cm⁻¹": [340, 410, 570]}]}], "bonds_by_method_Å": {"mean from N#2 to O#3 and O#4": {"r²SCAN": 1.316, "HSE06": 1.302, "PBEsol": 1.315, "RPBE": 1.323}, "mean from Si#1 to O#5 and O#6": {"r²SCAN": 1.659, "HSE06": 1.655, "PBEsol": 1.671, "RPBE": 1.671}}, "host_crystal": {"primitive_cell_Å": ["5.1136 0.0000 -0.0068", "0.0000 5.1816 0.0000", "-0.8647 0.0000 5.2237"], "supercell_matrices": {"96 sites": [[0, 0, -2], [2, 0, 1], [-1, -2, 0]]}}, "run_times": ["r²SCAN relaxation, force constants and local modes, in VASP, in the small cell (97 atoms): 4,295 s on 32 vCPUs (AMD EPYC).", "HSE06 relaxation and displacements, in VASP, in the small cell (97 atoms): 12,733 s on 32 vCPUs (AMD EPYC).", "PBEsol relaxation and displacements, in VASP, in the small cell (97 atoms): 1,199 s on 32 vCPUs (AMD EPYC).", "RPBE relaxation and displacements, in VASP, in the small cell (97 atoms): 1,915 s on 32 vCPUs (Intel Xeon).", "r²SCAN single point at another spin, in VASP, in the small cell (97 atoms): 255 s on 32 vCPUs (AMD EPYC)."]}